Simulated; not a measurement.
{"formula": "Zn2GeAs4", "space_group": "Pnma", "property": "effective masses", "method": {"name": "r²SCAN without spin–orbit coupling or phonons, as the bare bands' conductivity masses, averaged over each edge's carriers at 300 K", "program": "The DFT code and BoltzTraP2 26.3.1", "known_error": "In our tests against HSE06 with spin–orbit coupling, r²SCAN's mean masses were 8% off for the electrons of 12 semiconductors and 13% off for the holes of nine, which were mostly too light."}, "notes": ["A carrier's mass is the harmonic mean over directions.", "The distance to the next band is the least at one k-point, among the states within 0.1 eV of the edge.", "Coordinates of k are in the reciprocal axes of the conventional cell."], "values": {"electron_mass_mₑ": 0.28, "electron_masses_by_direction_mₑ": {"along b": 0.21, "along a": 0.23, "along c": 0.6}, "electron_density_of_states_mass_mₑ": 0.48, "effective_density_of_conduction_states_at_300_K_per_cm3": 8.4e+18, "conduction_bottom_at": "near k = (0.43, 0, 0)", "distance_to_the_next_conduction_band_eV": 0.0, "hole_mass_mₑ": 0.55, "hole_masses_by_direction_mₑ": {"along b": 0.44, "along c": 0.53, "along a": 0.78}, "hole_density_of_states_mass_mₑ": 0.58, "effective_density_of_valence_states_at_300_K_per_cm3": 1.1e+19, "valence_top_at": "Γ", "distance_to_the_next_valence_band_eV": 0.04}, "structure": {"cell": {"a": 6.918, "b": 7.42, "c": 11.838}, "sites": [["Zn", "8d", 0.0913, 0.012, 0.1257], ["Ge", "4c", 0.4172, 0.25, 0.9149], ["As", "4c", 0.0761, 0.25, 0.9711], ["As", "4c", 0.1104, 0.25, 0.4124], ["As", "8d", 0.0613, 0.5079, 0.6844]], "relaxed_in": "r²SCAN", "starting_structure": "a guess, made by putting other elements into another crystal's structure, and relaxing or resizing it with learned potentials"}, "ground_state": {"method": "r²SCAN", "program": "dft", "energy_above_hull_meV_per_atom": 59, "magnetic_order": "none"}, "notes_on_the_results": {"notes": ["The remaining notes are on the crystal's structure and ground state.", "At its size, the gap in r²SCAN is typically 20 to 40% too narrow, by our tests, and can be under half the real one."]}, "run_times": {"this_property": ["r²SCAN single point with band energies, 6 runs (28 atoms, 36 k-points): from 19 s (bands at 24 k-points) to 87 s (bands at 320 k-points) on 16 vCPUs (AMD EPYC), summing to 6.9 min.", "BoltzTraP2, band interpolation and Boltzmann transport (28 atoms, 6 bands, 614 irreducible k-points): 8 s on 4 vCPUs (Intel Xeon).", "Together these used 1.8 vCPU-hours."]}}